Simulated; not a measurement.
{"material": "P-3m1 SbTe(0001) on F-43m InAs(111)A", "family": "junctions of semiconductors and insulators", "design": {"substrate": "InAs", "film": "SbTe", "fit": 1}, "method": "Our DFT code. r²SCAN+rVV10 with PAW at 480 eV and a dipole correction, on two stoichiometric slabs that meet at one interface, in vacuum. A metal's slab is about 12 Å thick, and another's about 18 to 22 Å, or less in the densest crystals. The learned potential PET-MAD, with D3, thins the strained film, relaxes each slab's far face, and searches the placings of a few stored endings. It moves a magnetic metal, and some other magnets, only as a whole, and those thin as a usual metal does. For up to three pairs of endings, DFT then relaxes up to 6 Å on each side of the interface, with the rest of the film rigid, and the same atoms of each slab alone. The values are those of the pair with the highest work of separation less the cost of its two cuts, which is the potential's less what the bare slabs gain in DFT. Band edges are the unstrained bulk crystals' in HSE06, plus spin–orbit shifts from r²SCAN in VASP where an element is as heavy as Cu (in a magnet, only with Se, Br, Te or I). They are lined up by the atoms' potentials in each slab's middle, and followed to the interface along any field there. Where a metal's carriers enter r²SCAN's own bands, they are read just behind the relaxed atoms. The crystals were relaxed once beforehand in VASP's r²SCAN+rVV10, and PET-MAD ranked their faces.", "check_against_measurements": {"summary": "The valence offsets were compared with published measurements on 103 pairs, whatever face was measured, and the conduction offsets on 40, many of them derived from measured gaps. They were 0.91 and 0.93 eV off (root mean square). Half of the valence offsets were within 0.38 eV, but 19 missed by over 1 eV, and the worst by 3.9 eV. Sorted afterwards, those with a face that is said to be made neutral by a partly filled plane, or with a warning of a field, did no better than predicting no change, and those with a gap of over 6 eV were about 1.2 eV off. The work and the dipole are unchecked. About a fifth of the library was added after this comparison: most of its magnets, ordered alloys and semimetals, every crystal of over 24 atoms, and those with Pr, Nd or a noble gas.", "properties": {"valence offset": {"bar": "missed, with a mean error in a change of 0.92 eV, against a bar of 0.35 and 1.76 for predicting no change", "least_change_taken_as_resolved": "0.95 eV"}, "conduction offset": {"bar": "missed, with a mean error in a change of 0.70 eV, against a bar of 0.35 and 1.42 for predicting no change", "least_change_taken_as_resolved": "0.95 eV"}}}, "known_limit": "Our DFT code often warns that a k-mesh, which is shifted off Γ, lacks the crystal's symmetry. For 107 bulk crystals with that warning, the HSE06 gaps were within 0.1 eV of VASP's. Its effect on the slabs is untested.", "no_result": "The band edges of bulk SbTe couldn't be calculated, so no DFT was run on the interface. The electrons did not reach self-consistency.", "run_times": ["structure search with the learned potential PET-MAD and D3 (104 atoms): 229 s on 16 vCPUs (AMD EPYC).", "r²SCAN+rVV10 potentials and edges of a bulk crystal in our DFT code, 2 runs (2 to 12 atoms): 4 to 6 s each on 16 vCPUs (AMD EPYC).", "HSE06 band edges of a bulk crystal in our DFT code, 2 runs (2 to 12 atoms): 6 to 38 s each on 16 vCPUs (AMD EPYC)."]}